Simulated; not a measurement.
{"property": "nucleation of a metal on a surface: a small cluster, flat against heaped", "metal": "Ru", "atoms": 3, "substrate": "monolayer 1T-HfS₂", "series": ["Ru clusters on monolayer 1T-HfS₂, by the number of atoms", "Clusters of 3 atoms on monolayer 1T-HfS₂, by the metal", "Clusters of 3 Ru atoms, by the substrate"], "slab": "It's one free-standing layer. Its cell has 48 atoms.", "method": "Plane-wave PAW DFT, with a dipole correction, a 2×2 k-mesh and 0.03 eV of Gaussian smearing, from which the energies are extrapolated to none. r²SCAN+rVV10 (cutoff 450 eV) chose the structures. PBEsol (420 eV) and rev-vdW-DF2 (420 eV) relaxed those again wherever they give a value, with no wider search. Each of these has its own lattice constant. In the DFT code each final energy had a search for lower electronic states with collinear spins, which doesn't try every magnetic order. There is no spin–orbit, zero-point or thermal term, and no vibrations were calculated. The free atom is in each method's lowest state, which needn't be the real atom's.", "search": "The learned potentials PET-MAD-S v1.6.0 and PET-OMat-S v1.0.0 (with D3) and a third one relaxed 370 random, grown and altered starts, and any that split or came within 4.3 Å of its periodic image was dropped. r²SCAN+rVV10 at 450 eV on a 1×1 k-mesh shifted off Γ began to relax 22 of their low structures, and went on with 9, of which 3 had the full settings. A potential also chose some of the relaxations' steps, but every structure here ends on DFT's own forces (at most 0.06 eV/Å, or 0.08 in the other relaxed methods).", "definitions": "A cluster is heaped if an atom sits on top of others, or stands over 1.2 Å above one and clearly further from the slab, so an upright one counts. Any other is called flat, and can be tilted, puckered or even three-dimensional. Either may be a saddle. One under which a bond of the slab has parted counts apart, as reacted. Reactions, alloying and defects weren't searched for. But for their difference, the energies are of the lower of flat and heaped, and a positive binding is a gain.", "known_errors": "This method missed our own marks against measurements. In r²SCAN+rVV10, dimers' binding on metals had a median error of 47% (0.09 eV; always guessing the measured median gives 34%), too strong in 6 of 14, with the right sign in 10 of 11 changes over 0.1 eV. Lone atoms' binding, nearly all on metals, had a median error of 26% (0.53 eV; always guessing the measured median gives 15%), too strong in 21 of 26, with the right sign in 48 of 62 changes over 0.1 eV. Whether the flat cluster of six is the lower gave the observed wetting in 50 of 59 pairs, and wrongly said 'wets' in 9 and 'does not wet' in 0, while guessing that metals alone are wetted gets 50. No nitride, silica or passivated face was among these. A search of twice the effort from another seed, on 25 random pairs of this sort, ended over 0.1 eV lower for 8 of 129 structures and as much higher for 1 (by at most 1.2 eV, or 11% of that one's binding against free atoms). It found 6 forms that the first hadn't, and missed 3. With a denser mesh (and a metal one layer thicker) or a wider sheet, the binding per atom of 12 clusters of four against free atoms moved by at most 0.09 eV (2%). Heaped less flat moved by at most 0.11 eV (10% of its mean size), but for one case whose new search missed the lowest heap, by 2.0 eV.", "doubts": ["Some of these results are doubtful; see the notes after them."], "note": "Its heaped form is an upright chain, and not a compact mound.", "energies_eV": {"binding per atom, against lone adatoms": {"r²SCAN+rVV10": 0.14, "PBEsol": 0.39, "rev-vdW-DF2": 0.38}, "energy per atom over the bulk metal": {"r²SCAN+rVV10": 2.0, "PBEsol": 1.68, "rev-vdW-DF2": 1.87}, "binding per atom, against free atoms": {"r²SCAN+rVV10": 4.67, "PBEsol": 6.09, "rev-vdW-DF2": 5.29}}, "agreement_on_the_sign": {"binding per atom, against lone adatoms": "all 3 methods agree"}, "changes_of_form": ["Of the heaped structures that r²SCAN+rVV10 followed, 2 reacted with the surface and 5 became flat. So the one that is given may be barely stable, or a saddle."], "reacted_over_the_lowest_intact_in_r²SCAN+rVV10_eV": -1.41, "structures_in_r²SCAN+rVV10": {"surface_cell_ang": [[14.53, 0.0], [7.27, 12.59]], "flat": {"shape": "planar", "raised_atoms": 0, "distances_between_neighbours_ang": [3.09, 3.12], "each_atom's_nearest_in_the_slab_ang": ["S 2.24, S 2.24, S 2.35", "S 2.27, S 2.27, S 2.39", "S 2.23, S 2.23, S 2.34"], "heights_over_the_clean_slab's_highest_atom_but_H_ang": [0.44, 0.41, 0.44], "largest_move_of_a_slab_atom_but_H_ang": 0.64, "bader_charge_e": 0.04, "atoms'_Hirshfeld_moments_muB": [0.5, 0.5, 0.5], "moment_of_the_cell_muB": 2.0, "highest_filled_and_lowest_empty_level_on_the_mesh_from_the_vacuum_eV": [-5.58, -4.87], "binding_within_the_cluster_lifted_off_and_frozen_eV": 2.68, "binding_of_that_frozen_cluster_to_the_slab_eV": 11.33, "distance_to_its_periodic_image_ang": 11.2, "atoms_from_its_middle_ang": ["Ru 1.59 -1.02 0.01", "Ru -1.50 -0.88 -0.02", "Ru -0.08 1.90 0.01"], "nearest_slab_atoms_ang": ["S 1.98 1.15 -0.39", "S -2.23 1.28 -0.07", "S -0.01 -2.59 -0.03", "S 0.03 4.21 -0.37", "S 3.66 -2.06 -0.36", "S -3.56 -2.05 -0.33", "Hf 0.03 0.03 -2.11", "Hf 1.84 -3.11 -1.87", "Hf -1.77 3.15 -1.89", "Hf -1.79 -3.09 -1.87", "Hf -3.58 0.00 -1.88", "Hf 1.79 3.15 -1.96", "Hf 3.62 -0.02 -1.95"]}, "heaped": {"shape": "a line", "raised_atoms": 2, "distances_between_neighbours_ang": [2.11, 2.21], "each_atom's_nearest_in_the_slab_ang": ["S 4.62", "S 3.45", "S 2.31, S 2.31, S 2.33"], "heights_over_the_clean_slab's_highest_atom_but_H_ang": [4.56, 2.92, 0.73], "largest_move_of_a_slab_atom_but_H_ang": 0.14, "bader_charge_e": 0.34, "atoms'_Hirshfeld_moments_muB": [1.8, -1.3, -0.4], "moment_of_the_cell_muB": 0.0, "highest_filled_and_lowest_empty_level_on_the_mesh_from_the_vacuum_eV": [-5.25, -4.35], "binding_within_the_cluster_lifted_off_and_frozen_eV": 5.3, "binding_of_that_frozen_cluster_to_the_slab_eV": 4.06, "distance_to_its_periodic_image_ang": 13.3, "atoms_from_its_middle_ang": ["Ru -1.00 -0.10 1.82", "Ru 0.33 0.04 0.18", "Ru 0.67 0.06 -2.01"], "nearest_slab_atoms_ang": ["S -1.23 -1.06 -2.69", "S 0.71 2.27 -2.69", "S 2.60 -1.04 -2.69", "Hf -1.13 1.10 -4.09", "Hf 0.69 -2.06 -4.10", "Hf 2.53 1.12 -4.11"]}, "reacted": {"shape": "planar", "distances_between_neighbours_ang": [2.79, 2.79, 2.8], "each_atom's_nearest_in_the_slab_ang": ["S 2.19, S 2.41, S 2.41", "S 2.19, S 2.40, S 2.40", "S 2.19, S 2.41, S 2.41"], "heights_over_the_clean_slab's_highest_atom_but_H_ang": [0.37, 0.38, 0.36], "slab_bonds_parted": {"Hf–S": 3}, "largest_move_of_a_slab_atom_but_H_ang": 1.85, "bader_charge_e": -0.02, "atoms'_Hirshfeld_moments_muB": [0.0, 0.0, 0.0], "moment_of_the_cell_muB": 0.0, "highest_filled_and_lowest_empty_level_on_the_mesh_from_the_vacuum_eV": [-5.41, -5.0], "distance_to_its_periodic_image_ang": 11.7, "atoms_from_its_middle_ang": ["Ru -1.40 0.80 0.00", "Ru 1.40 0.81 0.01", "Ru 0.00 -1.61 -0.01"], "nearest_slab_atoms_ang": ["S 0.00 -0.01 1.48", "S 3.63 0.01 -0.39", "S 1.82 3.14 -0.39", "S -3.63 0.01 -0.40", "S -1.82 3.14 -0.40", "S -1.81 -3.15 -0.40", "S 1.81 -3.15 -0.40", "Hf -1.82 -1.05 -1.94", "Hf 1.82 -1.05 -1.94", "Hf 0.00 2.09 -1.94", "Hf 0.00 -4.20 -1.87", "Hf 3.64 2.10 -1.86", "Hf -3.64 2.10 -1.87", "S 0.00 -2.12 -3.37"]}}, "lone_adatom": {"binding_against_the_free_atom_eV": {"r²SCAN+rVV10": 4.53, "PBEsol": 5.7, "rev-vdW-DF2": 4.91}, "in_r²SCAN+rVV10": {"each_atom's_nearest_in_the_slab_ang": ["S 2.32, S 2.32, S 2.32"], "heights_over_the_clean_slab's_highest_atom_but_H_ang": [0.68], "largest_move_of_a_slab_atom_but_H_ang": 0.17, "bader_charge_e": 0.23, "atoms'_Hirshfeld_moments_muB": [1.6], "moment_of_the_cell_muB": 2.0, "highest_filled_and_lowest_empty_level_on_the_mesh_from_the_vacuum_eV": [-6.06, -4.83]}}, "free_atom's_unpaired_electrons": {"r²SCAN+rVV10": 4.0, "PBEsol": 4.0, "rev-vdW-DF2": 4.0, "HSE06+D3(BJ)": 4.0}, "bulk_metal_cohesive_energy_eV": {"r²SCAN+rVV10": 6.67, "PBEsol": 7.77, "rev-vdW-DF2": 7.16}, "clean_slab_in_r²SCAN+rVV10": {"band_edges_from_the_vacuum_on_a_3x3_mesh_through_Gamma_eV": [-6.71, -5.08]}, "other_runs": "Those of the lone adatom, the clean slab and the other references are in this pair's record of two atoms, and each smaller cluster's in its own.", "notes_on_the_results": {"doubts": ["With 2 Ru, a flat structure that was about 1.0 eV lower on the rough settings didn't keep that form as it was relaxed further. So the flat one that is left lies high, and the energies that would rest on it are left out.", "With 3 Ru, a heaped structure that was about 1.8 eV lower on the rough settings didn't keep that form as it was relaxed further. So the heaped one that is left lies high, and the energies that would rest on it are left out.", "With 2 and 3 Ru a reacted structure lies lower in r²SCAN+rVV10, so the intact ones that the energies use are only metastable."]}, "run_times": ["relaxations with a learned potential, and not DFT, 4 runs (51 atoms): 1 to 12 s each on one shared H100.", "search for a cluster's structures on the learned potential PET-MAD-S v1.6.0 (51 atoms): 236 s on 8 vCPUs (Intel Xeon).", "search for a cluster's structures on the learned potential PET-OMat-S v1.0.0 (51 atoms): 229 s on 8 vCPUs (Intel Xeon).", "r²SCAN+rVV10 points of a first look at a cluster, in the DFT code, 9 runs (51 atoms): 245 to 823 s each on 8 vCPUs (AMD EPYC, Intel Xeon).", "r²SCAN+rVV10 points of a first look at a cluster (first steps chosen on PET-MAD-S v1.6.0, corrected to them), in the DFT code, 8 runs (51 atoms): 241 to 658 s each on 8 vCPUs (AMD EPYC, Intel Xeon).", "r²SCAN+rVV10 points of a first look at a cluster (first steps chosen on PET-OMat-S v1.0.0, corrected to them), in the DFT code, 5 runs (51 atoms): 286 to 663 s each on 8 vCPUs (AMD EPYC, Intel Xeon).", "r²SCAN+rVV10 points that relax a cluster, in the DFT code, 5 runs (51 atoms): 113 to 1,994 s each on 8 vCPUs (AMD EPYC, AMD EPYC 9755).", "r²SCAN+rVV10 points that relax a cluster (first steps chosen on PET-MAD-S v1.6.0, corrected to them), in the DFT code, 3 runs (51 atoms): 1,097 to 3,219 s each on 8 vCPUs (AMD EPYC 9755, Intel Xeon).", "r²SCAN+rVV10 points that relax a cluster (first steps chosen on PET-OMat-S v1.0.0, corrected to them), in the DFT code (51 atoms): 69 s on 8 vCPUs (Intel Xeon).", "r²SCAN+rVV10 points that relax a cluster, with the search for lower states, in the DFT code, 2 runs (51 atoms): 548 to 2,597 s each on 16 vCPUs (AMD EPYC, Intel Xeon).", "r²SCAN+rVV10 points that relax a cluster, with the search for lower states (first steps chosen on PET-OMat-S v1.0.0, corrected to them), in the DFT code (51 atoms): 311 s on 16 vCPUs (AMD EPYC).", "PBEsol points that relax a cluster, with the search for lower states, in the DFT code, 2 runs (51 atoms): 242 to 417 s each on 16 vCPUs (AMD EPYC, Intel Xeon).", "rev-vdW-DF2 points that relax a cluster, with the search for lower states, in the DFT code, 2 runs (51 atoms): 239 to 458 s each on 16 vCPUs (AMD EPYC, Intel Xeon).", "r²SCAN+rVV10 single points of a cluster lifted off its slab, with the search for lower states, in the DFT code, 2 runs (3 atoms): 672 to 769 s each on 8 vCPUs (AMD EPYC 9755)."]}